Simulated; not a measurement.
{"formula": "NaTl(SeO4)2", "space_group": "C2/m", "property": "band gap", "method": {"name": "HSE06, without phonons or spin–orbit coupling, but for the values that name the coupling", "program": "dft", "known_error": "In our tests on 150 semiconductors to which it gave 1 to 4 eV, HSE06 missed the measured gap by 0.3 eV on average, and was up to about 1 eV too narrow in ionic ones."}, "notes": ["The change that spin–orbit coupling makes to the gap is from HSE06 made self-consistent with it.", "Coordinates of k are in the reciprocal axes of the conventional cell."], "structure": {"cell": {"a": 8.457, "b": 5.654, "c": 7.384, "beta": 91.17}, "sites": [["Na", "2a", 0, 0, 0], ["Tl", "2c", 0, 0, 0.5], ["Se", "4i", 0.3634, 0, 0.7359], ["O", "4i", 0.2614, 0, 0.5412], ["O", "4i", 0.2637, 0, 0.9183], ["O", "8j", 0.0205, 0.2613, 0.2677]], "relaxed_in": "r²SCAN", "starting_structure": "a guess, made by putting other elements into another crystal's structure, and relaxing or resizing it with learned potentials"}, "values": {"band_gap_eV": 3.3, "gap_type": "indirect", "valence_top_at": "zone-boundary point k = (1, 0, 0)", "conduction_bottom_at": "Γ", "least_direct_gap_eV": 3.43, "least_direct_gap_at": "Γ", "band_gap_with_spin_orbit_eV": 3.3, "least_direct_gap_with_spin_orbit_eV": 3.44}, "ground_state": {"method": "r²SCAN", "program": "dft", "energy_above_hull_meV_per_atom": 0, "band_gap_eV": 2.18, "band_gap_with_spin_orbit_eV": 2.18, "magnetic_order": "none"}, "run_times": {"this_property": ["HSE06 single point with band energies (12 atoms, 63 k-points, bands at 6 k-points): 14 s on 16 vCPUs (AMD EPYC).", "HSE06 single point (12 atoms, 24 k-points): 5 s on 16 vCPUs (AMD EPYC).", "HSE06+SOC single point (12 atoms, 24 k-points): 62 s on 16 vCPUs (Intel Xeon).", "Together these used 22 vCPU-minutes."]}}